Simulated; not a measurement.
{"formula": "Ho5O4(TeO3)2Cl3", "space_group": "C2/m", "property": "refractive index and optical absorption", "method": {"name": "r²SCAN by independent particles, moved to HSE06's gap, without excitons, local fields, phonons or spin–orbit coupling", "program": "our DFT code", "known_error": "We have no test with 4f electrons held in the core, and in our tests on 54 other crystals with direct gaps over 1.2 eV, it missed the refractive index measured below the gap by 3% on average."}, "notes": ["If p, d or f levels of Te form a band edge, spin–orbit coupling mixes them, which can brighten a weak or forbidden transition, though not one that parity forbids, and can shrink the spread between polarisations. The 4f electrons of Ho are held in the core, so every transition from or to them is missing, and the real crystal can absorb light below these onsets.", "Coordinates of k are in the reciprocal axes of the conventional cell.", "The remaining notes are on the crystal's structure and ground state.", "Ho is calculated as trivalent, with its 4f electrons held in the core, so their moment and levels are left out. Its PAW file is pslibrary's, regenerated with an added f projector that was set by agreement with VASP.", "The gap in r²SCAN is usually too narrow, but the 4f levels that are left out, above all Pr's and Tb's, can really lie inside a wide gap, and make the real one narrower still.", "The ground state's values with spin–orbit coupling are our DFT code's without it, plus the changes that VASP finds in r²SCAN, since our DFT code can't add it with our PAW files that hold 4f electrons in the core."], "values": {"refractive_index_at_long_wavelengths": 1.96, "electronic_permittivity": 3.82, "refractive_index_at_589_nm": 2.0, "refractive_index_at_589_nm_by_polarisation": {"at 21° from c": 1.95, "along b": 1.99, "at 21° from a": 2.04}, "birefringence_at_long_wavelengths": 0.088, "birefringence_at_589_nm": 0.097, "abbe_number": 34, "onset_of_direct_absorption_at_1_per_μm_eV": 4.91, "onset_above_band_gap_eV": 0.0, "onset_of_direct_absorption_at_10_per_μm_eV": 5.39, "direct_absorption_at_589_nm_per_μm": 0, "efficiency_of_an_ideal_solar_cell_0.5_μm_thick_by_direct_absorption_percent": 0.0}, "structure": {"cell": {"a": 12.014, "b": 5.499, "c": 9.952, "beta": 90.57}, "sites": [["Ho", "2a", 0, 0, 0], ["Ho", "4i", 0.2891, 0, 0.9004], ["Ho", "4i", 0.4053, 0, 0.2224], ["Te", "4i", 0.0907, 0, 0.3307], ["Cl", "2d", 0, 0.5, 0.5], ["Cl", "4i", 0.1631, 0, 0.6578], ["O", "4i", 0.2391, 0, 0.294], ["O", "8j", 0.0589, 0.2453, 0.1998], ["O", "8j", 0.1441, 0.2534, 0.9426]], "relaxed_in": "r²SCAN", "starting_structure": "a guess, made by putting other elements into another crystal's structure, and relaxing or resizing it with learned potentials"}, "ground_state": {"method": "r²SCAN", "program": "our DFT code", "energy_above_hull_meV_per_atom": 0, "magnetic_order_without_4f_moments": "none"}, "notes_on_the_results": {"notes": ["Every transition is moved up by 0.81 eV, which makes the least direct gap 4.91 eV, as in HSE06. That is also its band gap.", "The transition across r²SCAN's least direct gap, at a point near k = (0, 0.52, 0.49), is weak: its Kane energy 2|p|²/m is 0.96 eV, as a mean over polarisations. The first transition at that point whose mean Kane energy is 1 eV or more lies 0.68 eV higher.", "Some polarisation reaches 1 per μm at 4.91 eV, and at 5.27 eV all of them do, a spread of 0.36 eV. The first polarisation lies along b and the last at 34° from c, 90° apart.", "Up to 12 eV, the mean ε₂, smoothed by 0.1 eV, has peaks of 3.7 at 6.3 eV and 5.5 at 9.4 eV.", "The onsets share the error of HSE06's gap. In our tests on crystals other than halides to which it gave 4 to 6 eV, HSE06 missed 14 measured band gaps by 0.4 eV on average, nearly always too narrow, and 28 edges of absorption by as much, either way."]}, "run_times": {"this_property": ["Our DFT code, HSE06 single point with band energies (20 atoms, 24 k-points, bands at 8 k-points): 5.0 min on 16 vCPUs (Intel Xeon).", "Our DFT code, r²SCAN single point with independent-particle optics (20 atoms, 64 k-points, 176 bands, k·p interpolation between the k-points): 3.4 min on 4 vCPUs (Intel Xeon).", "Our DFT code, r²SCAN single point with independent-particle optics (20 atoms, 64 k-points, 1 k-point for the optics, 63 empty bands): 65 s on 4 vCPUs (Intel Xeon).", "Together these used 98 vCPU-minutes."]}}